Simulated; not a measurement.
{"series": "Adsorption of the methylaluminium chlorides on GaN(0001), with three F for every four top Ga atoms", "what_changes": "the number of Cl", "about": "These values are gathered from the members' own records, and the series may have further members that aren't given here. A pair of members is compared in the methods that have both. The methods disagree on it if two put it in opposite orders, each by more than any stated margin, and it's otherwise too close to tell if one is within that margin. Signs are counted likewise. A percentage is null where the mean size is within the margin. Agreement between methods doesn't show that they're right.", "quantities": [{"quantity": "adsorption energy, in eV", "methods_and_checks": ["Plane-wave PAW DFT, with one adsorbate in a periodic slab's cell. A learned potential proposed the poses, r²SCAN+rVV10 relaxed the best, and the other functionals took its lowest structure, which they relaxed again on metals and left as it was elsewhere, so another form may be lower in them. Each value is for the lowest structure found in which the adsorbate stays whole, counted from the clean slab and the free adsorbate, and is negative for binding. A member that reacted in every start, or in effect in its lowest structure, is missing. Reactions weren't searched for and no barrier was calculated, so a member with no remark on a lower product may be only metastable too. Members can also differ in their cell, as each one's coverage shows, and unlike surfaces in their slab's thickness and in how fully they're ended."], "members": [{"member": "AlMe3", "note": "1.0 per nm²; Al bonded to the surface's F at 1.74 Å, with 7 Ga–F bonds of the slab opened; counted from the monomer, though its vapour can be largely dimers; the search also met a lower product of a reaction, at -4.74 eV in r²SCAN+rVV10; its class is unchecked against measurements", "r²SCAN+rVV10": -3.51, "rev-vdW-DF2": -2.96, "RPBE-D3": -2.94, "HSE06-D3": -3.67, "ωB97M-V": -3.4}, {"member": "AlMe2Cl", "note": "1.0 per nm²; Al bonded to the surface's F at 1.74 Å, with 7 Ga–F bonds of the slab opened; counted from the monomer, though its vapour can be largely dimers; the search also met a lower product of a reaction, at -4.03 eV in r²SCAN+rVV10; its class is unchecked against measurements", "r²SCAN+rVV10": -3.27, "rev-vdW-DF2": -2.76, "RPBE-D3": -2.74, "HSE06-D3": -3.45, "ωB97M-V": -3.18}, {"member": "AlCl3", "note": "1.0 per nm²; Al bonded to the surface's F at 1.72 Å, with 6 Ga–F bonds of the slab opened; counted from the monomer, though its vapour can be largely dimers; the search also met a lower product of a reaction, at -3.83 eV in r²SCAN+rVV10; its class is unchecked against measurements", "r²SCAN+rVV10": -3.06, "rev-vdW-DF2": -2.59, "RPBE-D3": -2.53, "HSE06-D3": -3.25, "ωB97M-V": -3.0}], "agreement": {"margin": 0.05, "all methods": {"on_each_member's_sign": {"agree": 3, "disagree": 0}, "on_each_pair's_order": {"agree": 3, "disagree": 0}}, "rev-vdW-DF2 against r²SCAN+rVV10": {"on_each_member's_sign": {"agree": 3, "disagree": 0}, "on_each_pair's_order": {"agree": 3, "disagree": 0}, "mean_difference": 0.51, "mean_absolute_difference_as_percent_of_the_mean_size": 15.5, "mean_absolute_difference_in_changes_between_members_as_percent_of_their_mean_size": 17.8}, "RPBE-D3 against r²SCAN+rVV10": {"on_each_member's_sign": {"agree": 3, "disagree": 0}, "on_each_pair's_order": {"agree": 3, "disagree": 0}, "mean_difference": 0.543, "mean_absolute_difference_as_percent_of_the_mean_size": 16.6, "mean_absolute_difference_in_changes_between_members_as_percent_of_their_mean_size": 8.9}, "HSE06-D3 against r²SCAN+rVV10": {"on_each_member's_sign": {"agree": 3, "disagree": 0}, "on_each_pair's_order": {"agree": 3, "disagree": 0}, "mean_difference": -0.177, "mean_absolute_difference_as_percent_of_the_mean_size": 5.4, "mean_absolute_difference_in_changes_between_members_as_percent_of_their_mean_size": 6.7}, "ωB97M-V against r²SCAN+rVV10": {"on_each_member's_sign": {"agree": 3, "disagree": 0}, "on_each_pair's_order": {"agree": 3, "disagree": 0}, "mean_difference": 0.0867, "mean_absolute_difference_as_percent_of_the_mean_size": 2.6, "mean_absolute_difference_in_changes_between_members_as_percent_of_their_mean_size": 11.1}}}]}